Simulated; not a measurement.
{"formula": "PtP2S6", "space_group": "R3", "property": "orbital make-up of the electronic states", "method": {"name": "r²SCAN+rVV10, with Löwdin's projections of the states", "program": "our DFT code", "known_error": "In our tests on 61 crystals, our DFT code and VASP agreed within 0.05 eV on a centre and 1 point on a share nine times in ten, but another choice of orbitals often changes a share by 10 to 60% of itself, and typically moves a centre by 0.1 eV, or by 0.3 for an early metal's d and 0.7 for a metal's p."}, "notes": ["Our DFT code projects the states on free atoms' orbitals, made orthogonal by Löwdin's method, and our own script averages over energy, so counts and shares are approximate.", "A shell's centre is the mean energy of the middle 80% of its filled states, over all its element's atoms, and its marks are the means around their 10% and 90% points. Its count includes its share of the bonds, so a formally empty shell has one too.", "Energies are from the valence-band top, and states are counted down to −12 eV, or −17 for P 3p and S 3p. A shell may have gaps between its marks, so its centre is a mean and needn't be a level. Weight in a distant band can pull a mark far out, and the centre too.", "The shares of the highest filled and the lowest empty state are means over any states that are degenerate with them. Those within 0.3 eV can differ, since a flatter band nearby can outweigh that state.", "The rest of the states lies in shells that aren't named, such as most elements' outer s, or in no orbital, as between the atoms. Most metals' empty p shells aren't projected on, so their neighbours' counts and shares take in part of that weight.", "These states are calculated without spin–orbit coupling, which would split Pt 5d.", "The remaining notes are on the crystal's structure and ground state.", "The gap in r²SCAN+rVV10 is typically 20 to 30% too narrow, by our tests."], "structure": {"cell": {"a": 5.783, "c": 19.285}, "sites": [["Pt", "3a", 0, 0, 0], ["P", "3a", 0, 0, 0.2767], ["P", "3a", 0, 0, 0.3889], ["S", "9b", 0, 0.3185, 0.0812], ["S", "9b", -0.0016, 0.6808, 0.9187]], "relaxed_in": "r²SCAN+rVV10", "starting_structure": "a guess, made by putting other elements into another crystal's structure, and relaxing or resizing it with learned potentials"}, "values": {"filled_shells": {"Pt 5d": {"electrons_per_atom": 8.3, "centre_eV": -3.84, "lower_mark_eV": -6.1, "upper_mark_eV": -1.3}, "P 3p": {"electrons_per_atom": 2.9, "centre_eV": null, "lower_mark_eV": null, "upper_mark_eV": -2.2}, "S 3p": {"electrons_per_atom": 4.4, "centre_eV": -2.76, "lower_mark_eV": -6.6, "upper_mark_eV": -0.4}}, "shares_within_0.3_eV_of_the_valence_band_top_percent": {"S 3p": 85, "Pt 5d": 8, "P 3p": 3, "the rest": 4}, "shares_within_0.3_eV_of_the_conduction_band_bottom_percent": {"S 3p": 55, "Pt 5d": 27, "P 3p": 9, "the rest": 10}, "shares_of_the_highest_filled_state_percent": {"S 3p": 89, "Pt 5d": 6, "P 3p": 3, "the rest": 3}, "shares_of_the_lowest_empty_state_percent": {"S 3p": 52, "Pt 5d": 29, "P 3p": 8, "the rest": 10}}, "ground_state": {"method": "r²SCAN+rVV10", "program": "our DFT code", "energy_above_hull_meV_per_atom": 8, "magnetic_order": "none"}, "notes_on_the_results": {"notes": ["Part of P 3p lies far down, among the s bands, which pull its lower mark down to −13.5 eV, and can pull its centre too, which comes out at −7.20 eV, so neither is given as a value.", "The remaining notes are on the crystal's structure and ground state.", "An estimate puts this formula's other structure higher. It rests on a stored DFT result in our DFT code's r²SCAN, shifted by a fit to the scale of our DFT code's r²SCAN+rVV10. Only the shift depends on a structure that a learned potential relaxed."]}, "run_times": {"this_property": ["Our DFT code, r²SCAN+rVV10 single point with density of states (9 atoms, 5×5×5 k-mesh, 12×12×12 k-mesh for the density of states): 22 s on 16 vCPUs (AMD EPYC)."]}}